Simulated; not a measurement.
{"what": "One Ar atom of 15 eV hits bare Ge(100), with buckled dimers (p(2×2)), along the normal, as an ion from a plasma would", "aimed_at": "point 1 of an evenly scattered sequence", "series": "Other records change one of the energy, the projectile, the angle, the aim and the surface.", "method": "Born–Oppenheimer dynamics on r²SCAN forces from plane-wave PAW DFT in VASP, at a cutoff of 400 eV, with the PAW files Ge_d, H_GW and Ar_GW, the Γ point, Gaussian smearing of 0.08 eV and no dipole correction. Our script moved the atoms by velocity Verlet, with a varying time step. The slab was relaxed in r²SCAN, to forces of 0.02 eV/Å, and starts at rest, with no thermal or zero-point motion. The Ar arrives as a neutral atom with 15 eV far from the surface, and stands for an ion that has been neutralised on its way in. The atoms at the slab's back are on weak springs, with friction and a mass of at least 16 daltons, so that they take up the shock as a deep solid would. Atoms over 6.4 Å to the side of the first contact have a weaker friction, which takes up what would have spread sideways, unless the projectile has touched them or they're off their sites. Spin-polarised states are tried as atoms come loose. They're also tried every 70 steps while a bond is broken. From 282 fs on, up to 32 more trials come every four steps while a recoil of B, C, N, O, S, Se, Mo or W that has been torn from its bonds has no moment, or has come back with a high spin (when a lower one is tried), and up to 20 of them every ten steps while a bond is broken and there's no spin. A torn recoil counts as loose. If a trial's state is lower, and the atom or group that gains the moment is loose, that gets the difference back as motion, having been pulled back by too high a state. Otherwise the difference is lost. Whatever comes clear of the slab is taken out of the cell, and its energy is corrected for the rest of its way by calculating it and the slab apart. The run ends 60 fs after the last atom had 1 eV or was on its way out, or at a limit of time or steps. It goes on for up to 510 fs after the hardest collision while a halogen, or a projectile heavier than He, is driven in and most of the energy is potential, since it may then rebound. This one first stopped at 282 fs, and was continued in case a displaced atom had been slow only at its turning point. If a bond has changed, an atom other than H is over 2 Å from its place, or the slab has gained or lost an atom, it's then relaxed with its back held, which is a sudden quench.", "surface": "The slab was cut from the bulk crystal, with 7 atomic layers and an H-capped back. The lowest 2 layers and their H are held. The p(2×2) buckling stands in for the real face's closely related c(4×2). For this impact it was repeated sideways, to 2 times the area. The cell is Ge₁₁₂H₃₂, over 256 Å², and 9.7 Å thick. Here only 64 atoms count as its back, and the rest are free.", "known_errors": "This is one trajectory, and no yield or mean. The first collision changes smoothly with the aim and the energy, but what leaves and what damage stays can change wholly with a shift of a few tenths of an Å, as a real surface's vibrations would bring. The surface is undamaged, where one under a plasma is soon disordered. The electrons stay in their ground state, so an ion's neutralisation energy and any heating of the electrons are left out. Along the part of its path that lies no more than 1 Å outside the slab, Lindhard and Scharff's formula puts the projectile's loss to them at 1.7 eV (11% of its energy), which is only a rough guide for so slow an atom. The usual cells' sizes and frictions were tested with the learned potential NEP89 and a ZBL repulsion, on 780 impacts of Ar at 25 to 75 eV on 13 surfaces, against cells of about 800 to 1,500 atoms, which for the amorphous ones were wider but no deeper. The projectile's fate was the same in 97%, and the energy that it kept differed by a mean 0.4% of the impact's. Where either cell lost an atom off its top, both lost as many in about 70%. The counts of broken bonds differed by 28% of their mean. This sort of impact hasn't been checked against measurements.", "depths": "Depths count down from the host's top, which is the highest atom of its own elements in the slab at rest, outside any loose molecule, and are negative above that. Bonds are judged by distance.", "first_atoms_near_the_line_of_flight_in_r²SCAN": [{"atom": "Ge", "depth_Å": 1.61, "off_the_line_by_Å": 1.0, "bonded_to": "4 Ge", "its_shortest_bond_Å": 2.44}, {"atom": "Ge", "depth_Å": 2.95, "off_the_line_by_Å": 1.57, "bonded_to": "4 Ge", "its_shortest_bond_Å": 2.47}, {"atom": "Ge", "depth_Å": 4.41, "off_the_line_by_Å": 1.96, "bonded_to": "4 Ge", "its_shortest_bond_Å": 2.47}, {"atom": "Ge", "depth_Å": 5.92, "off_the_line_by_Å": 1.47, "bonded_to": "4 Ge", "its_shortest_bond_Å": 2.43}], "outcome_in_r²SCAN": "The Ar is reflected, and keeps 3.91 eV (26.1% of its energy). Nothing else leaves within 549 fs. No bond is left broken or new.", "the_trajectory_in_r²SCAN": {"fs": 549, "steps": 198, "the_projectile's_greatest_depth_Å": 0.99, "its_closest_approaches_Å": {"Ge": 1.87}, "falls_to_a_lower_electronic_state": ["0.03 eV at 169 fs"], "what_came_clear": [{"what": "Ar", "through": "the top", "clear_after_fs": 222, "kinetic_energy_far_away_eV": 3.91, "degrees_from_the_normal": 34, "turned_by_degrees": 146, "cost_of_the_rest_of_its_way_when_taken_out_eV": 0.03}], "greatest_kinetic_energy_of_one_of_the_slab's_atoms_eV": {"Ge": {"in_the_trajectory": 3.24, "from_a_head-on_collision_of_two_free_atoms": 13.74}}, "where_the_energy_is_at_the_end_eV": {"the_motion_of_all_that_left": 3.91, "the_motion_of_all_that_stayed": 3.0, "potential_energy": 4.81, "taken_up_by_friction": 3.4, "lost_in_changes_of_electronic_state": 0.03, "lost_by_the_total's_error": -0.15}, "some_steps": {"columns": ["fs", "the projectile's depth, Å", "its kinetic energy, eV", "its nearest atom, Å", "the slab's kinetic energy, eV", "the potential energy, eV"], "rows": [[1.3, -2.64, 15.03, "Ge 3.91", 0.0, -0.03], [8.9, -1.99, 14.99, "Ge 3.49", 0.0, 0.01], [16.6, -1.34, 14.66, "Ge 2.99", 0.0, 0.35], [24.4, -0.69, 13.24, "Ge 2.53", 0.02, 1.75], [33.0, -0.06, 9.42, "Ge 2.03", 0.32, 5.29], [39.2, 0.3, 6.4, "Ge 1.87", 1.33, 7.33], [44.0, 0.51, 5.58, "Ge 1.92", 2.66, 6.8], [56.1, 0.82, 6.63, "Ge 2.48", 4.23, 4.17], [79.5, 0.99, 5.19, "Ge 2.43", 4.31, 5.55], [135.7, 0.41, 3.35, "Ge 2.70", 3.63, 8.0], [180.7, -0.99, 3.86, "Ge 3.36", 2.04, 8.72], [210.6, -2.07, 3.94, "Ge 4.04", 2.15, 8.32], [252.5, null, null, null, 3.41, 6.79], [546.5, null, null, null, 3.04, 4.8]]}}, "the_hardest_collision": {"about": "The step with the greatest force on the projectile, before anything had left. Its potential energy counts from the slab at rest and the projectile far away, and is a single point in each method on r²SCAN's structures. ", "fs": 39.2, "depth_Å": 0.3, "nearest_atom": "Ge", "distance_Å": 1.87, "r²SCAN_force_eV_per_Å": 16.1, "the_projectile's_kinetic_energy_eV": 6.4, "potential_energy_eV": {"r²SCAN": 7.33, "r²SCAN+rVV10": 7.13, "PBEsol": 6.7, "RPBE": 7.82}, "the_methods'_spread": "1.12 eV, which is 7% of the impact's energy", "potential_energy_in_tests_eV": {"r²SCAN with a cutoff of 600 eV": 7.32}}, "starting_structure": {"about": "36 atoms at and beneath the first contact, relaxed in r²SCAN. All places are in Cartesian Å, with x and y from the aim, and z from the host's top. The line of flight crosses x = y = 0 at z = 2.00.", "cell": [[11.313, 11.313, 0.0], [-11.313, 11.313, 0.0], [0.0, 0.0, 23.7]], "r²SCAN_gap_on_these_k-points_eV": 0.29, "atoms": ["Ge 2.70 1.03 0.00", "Ge 1.83 -3.74 0.00", "Ge -3.83 1.91 -0.01", "Ge -2.96 -4.63 0.00", "Ge 0.13 -2.06 -0.83", "Ge 4.40 -0.66 -0.83", "Ge -1.25 5.00 -0.83", "Ge -1.25 -6.32 -0.83", "Ge -2.01 -2.93 -1.61", "Ge -4.77 0.21 -1.61", "Ge 6.54 0.21 -1.61", "Ge 1.00 0.08 -1.61", "Ge -2.13 2.86 -1.62", "Ge 3.53 -2.79 -1.62", "Ge 3.64 2.73 -1.61", "Ge 0.88 -5.45 -1.61", "Ge 0.88 5.87 -1.61", "Ge -3.40 -1.36 -2.95", "Ge 2.26 4.30 -2.95", "Ge -0.57 1.46 -2.95", "Ge -0.57 -4.19 -3.21", "Ge 5.08 1.46 -3.21", "Ge 2.25 -1.37 -3.21", "Ge -3.40 4.29 -3.21", "Ge -1.96 0.03 -4.41", "Ge 0.82 2.90 -4.41", "Ge -4.84 -2.75 -4.41", "Ge 0.87 -2.80 -4.59", "Ge 3.64 0.07 -4.60", "Ge -4.79 2.85 -4.59", "Ge -0.58 -1.36 -5.92", "Ge 2.21 1.51 -5.92", "Ge -3.35 1.42 -5.92", "Ge -0.56 4.29 -5.92", "Ge 2.30 -4.24 -5.92", "Ge 0.84 0.05 -7.32"]}, "run_times": ["r²SCAN relaxation in VASP (144 atoms): 1,905 s on 32 vCPUs (AMD EPYC).", "single points of a free atom or molecule in VASP, in several spin states (r²SCAN), 2 runs (1 atoms): 32 to 34 s each on 16 vCPUs (AMD EPYC, Intel Xeon).", "a leg of a r²SCAN trajectory in VASP, 7 runs (145 atoms): 4,881 to 7,505 s each on 32 vCPUs (AMD EPYC, Intel Xeon).", "r²SCAN relaxation in VASP, after an impact (144 atoms): 3,966 s on 32 vCPUs (AMD EPYC).", "single points in VASP (r²SCAN, r²SCAN+rVV10, PBEsol, RPBE), 2 runs (144 to 145 atoms): 772 to 796 s each on 32 vCPUs (AMD EPYC).", "single points of a free atom or molecule in VASP, in several spin states (r²SCAN, r²SCAN+rVV10, PBEsol, RPBE) (1 atoms): 54 s on 16 vCPUs (AMD EPYC).", "r²SCAN single point in VASP, with Bader's charges by critic2 (144 atoms): 374 s on 32 vCPUs (Intel Xeon).", "single point in VASP (r²SCAN), 2 runs (144 to 145 atoms): 825 to 1,229 s each on 32 vCPUs (AMD EPYC)."]}